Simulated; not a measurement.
{"formula": "Ca5Sn2Te2", "space_group": "Cmce", "property": "effective masses", "method": {"name": "r²SCAN+rVV10 without spin–orbit coupling or phonons, as the bare bands' conductivity masses, averaged over each edge's carriers at 300 K", "program": "The DFT code and BoltzTraP2 26.3.1", "known_error": "In our tests against HSE06 with spin–orbit coupling, r²SCAN's mean masses were 8% off for the electrons of 12 semiconductors and 13% off for the holes of nine, which were mostly too light."}, "notes": ["A carrier's mass is the harmonic mean over directions.", "The distance to the next band is the least at one k-point, among the states within 0.1 eV of the edge.", "Coordinates of k are in the reciprocal axes of the conventional cell.", "The remaining notes are on the crystal's structure and ground state.", "Without spin–orbit coupling, a narrow gap in r²SCAN+rVV10 of a compound of Sb, Te, Hg or Tl can be too wide as well as too narrow."], "values": {"electron_mass_mₑ": 0.87, "electron_masses_by_direction_mₑ": {"along c": 0.55, "along b": 0.65, "along a": 9.7}, "electron_density_of_states_mass_mₑ": 7.0, "effective_density_of_conduction_states_at_300_K_per_cm3": 4.6e+20, "conduction_bottom_at": "zone-boundary point k = (0, 0, 0.5)", "distance_to_the_next_conduction_band_eV": 0.0, "hole_mass_mₑ": 2.5, "hole_masses_by_direction_mₑ": {"along c": 1.7, "along b": 1.7, "along a": 33}, "hole_density_of_states_mass_mₑ": 4.5, "effective_density_of_valence_states_at_300_K_per_cm3": 2.4e+20, "valence_top_at": "zone-boundary point k = (1, 0, 0)", "distance_to_the_next_valence_band_eV": 0.17}, "structure": {"cell": {"a": 16.113, "b": 8.214, "c": 8.233}, "sites": [["Ca", "4a", 0, 0, 0], ["Ca", "16g", 0.1347, 0.1693, 0.3333], ["Sn", "8f", 0, 0.1264, 0.6263], ["Te", "8d", 0.2057, 0, 0]], "relaxed_in": "r²SCAN+rVV10", "starting_structure": "a guess, made by putting other elements into another crystal's structure, and relaxing or resizing it with learned potentials"}, "ground_state": {"method": "r²SCAN+rVV10", "program": "dft", "energy_above_hull_meV_per_atom": 0, "magnetic_order": "none"}, "notes_on_the_results": {"notes": ["Two bands meet at the conduction bottom, to within 5 meV."]}, "run_times": {"this_property": ["r²SCAN+rVV10 single point with band energies, 6 runs (18 atoms, 3×3×3 k-mesh): from 10 s (bands at 24 k-points) to 57 s (bands at 320 k-points) on 16 vCPUs (AMD EPYC), summing to 3.7 min.", "r²SCAN+rVV10 single point with band energies (18 atoms, 3×3×3 k-mesh, bands at 1 k-point): 13 s on 4 vCPUs (AMD EPYC).", "BoltzTraP2, band interpolation and Boltzmann transport (18 atoms, 8 bands, 655 irreducible k-points): 13 s on 4 vCPUs (Intel Xeon).", "Together these used 61 vCPU-minutes."]}}